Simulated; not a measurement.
{"formula": "ZrNi6In", "space_group": "P4/mmm", "property": "Bader charges", "method": {"name": "r²SCAN, with Bader's analysis of the density", "program": "our DFT code", "known_error": "In our tests on over 100 crystals, our DFT code's and VASP's mean charges of an element differed by 0.01 e in the median, and by about 0.3 e at most, in perchlorates, where our DFT code's match a calculation with all the electrons."}, "notes": ["Sites are numbered by element in the order of the structure's list, and are given only where an element's atoms differ by 0.05 e or more.", "A Bader charge is not an oxidation state: in a salt it's usually smaller, and in an alloy it also counts how the atoms share the space.", "Our own script averages the atoms' charges, and gives any maximum of the density on a bond between two like atoms of a non-metal or metalloid to those atoms.", "Electrons between the atoms, as in an electride, count as an atom's unless the density has a maximum there."], "caution": "The crystal's structure or ground state is in some doubt; see the notes after the results.", "values": {"mean_charges_e": {"Zr": 1.57, "Ni": -0.35, "In": 0.54}, "charges_of_unlike_sites_e": {"Ni1": -0.49, "Ni2": -0.19, "Ni3": -0.36}, "mean_basin_volumes_Å3": {"Zr": 11.9, "Ni": 12.6, "In": 14.1}}, "structure": {"cell": {"a": 3.718, "c": 7.347}, "sites": [["Zr", "1a", 0, 0, 0], ["Ni", "1c", 0.5, 0.5, 0], ["Ni", "1d", 0.5, 0.5, 0.5], ["Ni", "4i", 0, 0.5, 0.2505], ["In", "1b", 0, 0, 0.5]], "relaxed_in": "r²SCAN", "starting_structure": "a guess, made by putting other elements into a known structure and scaling its cell"}, "ground_state": {"method": "r²SCAN", "program": "our DFT code", "energy_above_hull_meV_per_atom": 45, "magnetic_order": "ferromagnetic", "kind_of_order_is_decided_in_this_method": false}, "notes_on_the_results": {"notes": ["The remaining notes are on the crystal's structure and ground state.", "The magnetic order is undecided, since the lowest states are too close to rank with confidence. DFT often gives a metal weak moments that the real one lacks, so this one's may not be real."]}, "run_times": {"this_property": ["Our DFT code, r²SCAN single point with Bader charges (8 atoms, 968 k-points, spin-polarised): 1.8 min on 4 vCPUs (Intel Xeon)."]}}